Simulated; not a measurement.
{"formula": "Y5PdGa2", "space_group": "Pbam", "property": "plasma frequency and Fermi velocity", "method": {"name": "r²SCAN", "program": "The DFT code and BoltzTraP2 26.3.1", "known_error": "In our tests on 28 metals, its plasma frequencies missed the measured ones by 13% in the median and were mostly too high, most of all in the magnets Fe and FeSn, at 1.7 and 2.6 times the measured."}, "notes": ["BoltzTraP2 interpolated the bands from 1596 irreducible k-points. The sums over the Fermi surface are at 300 K, without spin–orbit coupling. The plasma frequency is Drude's, unscreened. All electrons are taken to have one mean free path λ, which isn't calculated. Correlations that make electrons heavier are left out."], "structure": {"cell": {"a": 7.281, "b": 12.303, "c": 4.584}, "sites": [["Y", "2a", 0, 0, 0], ["Y", "4g", 0.1514, 0.2854, 0], ["Y", "4h", 0.1845, 0.5847, 0.5], ["Pd", "2c", 0, 0.5, 0], ["Ga", "4h", 0.0765, 0.8345, 0.5]], "relaxed_in": "r²SCAN", "starting_structure": "a guess, made by putting other elements into a known structure and scaling its cell"}, "values": {"plasma_frequency_eV": 1.84, "rms_fermi_velocity_1e5_m_per_s": 2.39, "resistivity_times_mean_free_path_1e-16_ohm_m2": 37.0, "lowest_plasma_frequency_eV": 1.27, "highest_plasma_frequency_eV": 2.19, "resistivity_times_mean_free_path_along_best_axis_1e-16_ohm_m2": 28.4, "resistivity_times_mean_free_path_along_worst_axis_1e-16_ohm_m2": 71.6}, "ground_state": {"method": "r²SCAN", "program": "dft", "energy_above_hull_meV_per_atom": 50, "magnetic_order": "none"}, "notes_on_the_results": {"notes": ["The plasma frequency is 2.19 eV along a, 1.93 along c and 1.27 along b, with a root mean square of 1.84. On their own k-mesh, these sums have 0.58 states per eV and atom at the Fermi level.", "The resistivity times λ is 28.4 × 10⁻¹⁶ Ω m² along a, 31.2 along c and 71.6 along b, with a harmonic mean of 37.0."]}, "run_times": {"this_property": ["r²SCAN single point with band energies, 10 runs (16 atoms, 112 k-points): from 16 s (bands at 42 k-points) to 53 s (bands at 256 k-points) on 16 vCPUs, summing to 6.2 min.", "BoltzTraP2, band interpolation and Boltzmann transport, 5 runs (16 atoms, 12 bands): from 3 s (42 irreducible k-points) to 15 s (1,596 irreducible k-points) on 4 vCPUs (AMD EPYC), summing to 29 s.", "Together these used 1.7 vCPU-hours."]}}